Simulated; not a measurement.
{"formula": "Mn12N5", "space_group": "P-31m", "property": "Bader charges", "method": {"name": "r²SCAN, with Bader's analysis of the density", "program": "our DFT code", "known_error": "In our tests on over 100 crystals, our DFT code's and VASP's mean charges of an element differed by 0.01 e in the median, and by about 0.3 e at most, in perchlorates, where our DFT code's match a calculation with all the electrons."}, "notes": ["Sites are numbered by element in the order of the structure's list, and are given only where an element's atoms differ by 0.05 e or more.", "A Bader charge is not an oxidation state: in a salt it's usually smaller, and in an alloy it also counts how the atoms share the space.", "Our own script averages the atoms' charges, and gives any maximum of the density on a bond between two like atoms of a non-metal or metalloid to those atoms.", "Electrons between the atoms, as in an electride, count as an atom's unless the density has a maximum there.", "The remaining notes are on the crystal's structure and ground state.", "r²SCAN can give a metal moments that are too large, or that the real one lacks, and can choose the wrong order.", "r²SCAN's large moments on Mn made several metals' volumes over 5% too large in our tests."], "caution": "The crystal's structure or ground state is in some doubt; see the notes after the results.", "values": {"mean_charges_e": {"Mn": 0.68, "N": -1.63}, "charges_of_unlike_sites_e": {"Mn1": 0.79, "Mn2": 0.81, "Mn3": 0.55}, "mean_basin_volumes_Å3": {"Mn": 12.1, "N": 10.0}}, "structure": {"cell": {"a": 9.896, "c": 4.604}, "sites": [["Mn", "6k", 0.167, 0, 0.2468], ["Mn", "6k", 0.3356, 0, 0.7478], ["Mn", "12l", 0.168, 0.5006, 0.2456], ["N", "1a", 0, 0, 0], ["N", "3f", 0.5, 0, 0], ["N", "6j", 0.1692, 0.8308, 0.5]], "relaxed_in": "r²SCAN", "starting_structure": "a guess, made by putting other elements into another crystal's structure, and relaxing or resizing it with learned potentials"}, "ground_state": {"method": "r²SCAN", "program": "our DFT code", "energy_above_hull_meV_per_atom": 44, "magnetic_order": "ferrimagnetic"}, "notes_on_the_results": {"notes": ["The remaining notes are on the crystal's structure and ground state.", "A non-collinear magnetic order, of which none was calculated, is likely to be lower.", "In its magnetic order, a distortion strains the crystal by up to 0.9% and shifts atoms by up to 0.06 Å, which is averaged out in the structure that is given."]}, "run_times": {"this_property": ["Our DFT code, r²SCAN single point with Bader charges (34 atoms, 210 k-points, spin-polarised): 3.3 min on 16 vCPUs (AMD EPYC)."]}}